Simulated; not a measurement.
{"formula": "KCaPO4", "space_group": "Pnma", "property": "effective masses", "method": {"name": "r²SCAN without spin–orbit coupling or phonons, as the bare bands' conductivity masses, averaged over each edge's carriers at 300 K", "program": "The DFT code and BoltzTraP2 26.3.1", "known_error": "We have no test on bands as narrow as its holes', whose masses depend strongly on the functional, and whose real carriers often hop as small polarons, while in our tests the electrons' masses of 12 semiconductors were 8% off HSE06's."}, "notes": ["A carrier's mass is the harmonic mean over directions.", "The distance to the next band is the least at one k-point, among the states within 0.1 eV of the edge.", "The remaining notes are on the crystal's structure and ground state.", "The gap in r²SCAN is typically 20 to 30% too narrow, by our tests."], "structure": {"cell": {"a": 7.079, "b": 5.478, "c": 9.307}, "sites": [["K", "4c", 0.151, 0.25, 0.0848], ["Ca", "4c", 0.001, 0.25, 0.6992], ["P", "4c", 0.2218, 0.25, 0.4194], ["O", "4c", 0.0067, 0.25, 0.4356], ["O", "4c", 0.3103, 0.25, 0.572], ["O", "8d", 0.2157, 0.5184, 0.8366]], "relaxed_in": "r²SCAN", "starting_structure": "a guess, made by putting other elements into another crystal's structure, and relaxing or resizing it with learned potentials"}, "values": {"electron_mass_mₑ": 0.6, "electron_masses_by_direction_mₑ": {"along b": 0.53, "along a": 0.64, "along c": 0.66}, "electron_density_of_states_mass_mₑ": 0.59, "effective_density_of_conduction_states_at_300_K_per_cm3": 1.1e+19, "conduction_bottom_at": "Γ", "distance_to_the_next_conduction_band_eV": 0.72, "hole_mass_mₑ": 3.5, "hole_masses_by_direction_mₑ": {"along b": 2.0, "along c": 4.4, "along a": 7.2}, "hole_density_of_states_mass_mₑ": 3.7, "effective_density_of_valence_states_at_300_K_per_cm3": 1.8e+20, "valence_top_at": "Γ", "distance_to_the_next_valence_band_eV": 0.0}, "ground_state": {"method": "r²SCAN", "program": "dft", "energy_above_hull_meV_per_atom": 0, "magnetic_order": "none"}, "run_times": {"this_property": ["r²SCAN single point with band energies, 5 runs (28 atoms, 36 k-points): from 6 s (bands at 39 k-points) to 42 s (bands at 103 k-points) on 16 vCPUs, summing to 97 s.", "BoltzTraP2, band interpolation and Boltzmann transport (28 atoms, 9 bands, 279 irreducible k-points): 6 s on 4 vCPUs (AMD EPYC).", "Together these used 26 vCPU-minutes."]}}